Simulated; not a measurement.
{"material": "F-43m SiC(100) on P4/nmm Ba₂OTe(001)", "family": "junctions of semiconductors and insulators", "design": {"substrate": "Ba2OTe", "film": "SiC", "fit": 1}, "method": "One abrupt interface between two stoichiometric slabs in vacuum, at 0 K, with the film strained to the substrate. Indices are on the axes of each space group's standard setting. Each crystal was relaxed beforehand in r²SCAN+rVV10 in VASP. The learned potential PET-MAD ranked its faces and endings, and with D3 chose the arrangement, and but for magnetic metals and some other magnets set the film's thinning and inner displacements and each slab's far face, which DFT holds as they are. r²SCAN+rVV10 in our DFT code (PAW, 480 eV, dipole correction) relaxed up to 6 Å on each side of the interface, and the same atoms of each slab alone, for up to three pairs of endings. The values are those of the pair with the highest work of separation less the cost of its two cuts, which is the potential's less what the bare slabs gain in DFT. Band edges are those of the unstrained bulk crystals in HSE06, plus any spin–orbit shift from r²SCAN in VASP, lined up by the atoms' potentials in each slab's middle, and followed to the interface along any field there.", "check_against_measurements": {"summary": "The valence offsets were compared with published measurements on 103 pairs, whatever face was measured, and the conduction offsets on 40, many of them derived from measured gaps. They were 0.91 and 0.93 eV off (root mean square). Half of the valence offsets were within 0.38 eV, but 19 missed by over 1 eV, and the worst by 3.9 eV. Sorted afterwards, those with a face that is said to be made neutral by a partly filled plane, or with a warning of a field, did no better than predicting no change, and those with a gap of over 6 eV were about 1.2 eV off. The work and the dipole are unchecked. About a fifth of the library was added after this comparison: most of its magnets, ordered alloys and semimetals, every crystal of over 24 atoms, and those with Pr, Nd or a noble gas.", "properties": {"valence offset": {"bar": "missed, with a mean error in a change of 0.92 eV, against a bar of 0.35 and 1.76 for predicting no change", "least_change_taken_as_resolved": "0.95 eV"}, "conduction offset": {"bar": "missed, with a mean error in a change of 0.70 eV, against a bar of 0.35 and 1.42 for predicting no change", "least_change_taken_as_resolved": "0.95 eV"}}}, "known_limit": "Our DFT code often warns that a k-mesh, which is shifted off Γ, lacks the crystal's symmetry. For 107 bulk crystals with that warning, the HSE06 gaps were within 0.1 eV of VASP's. Its effect on the slabs is untested.", "warnings": ["Nothing tests how far the two crystals would react in time, or whether this interface could be grown. Other faces, endings or oxygen contents can give very different values."], "caution": "Some of these results are doubtful; see the notes after them.", "substrate": {"formula": "Ba2OTe", "space_group": "P4/nmm", "lattice_lengths_A": [5.042, 5.042, 9.982], "face": "(001)", "cells_in_the_ending": 1, "outer_planes_before_relaxing": "Ba, Te at 0.4 Å, O at 2.4 Å", "on_the_relaxed_bare_face": "each element's outermost atom lies at a depth of 0.0 Å for Ba, 0.3 Å for Te and 2.4 Å for O", "hse06_gap_eV": 2.42, "r2scan_rvv10_gap_without_spin_orbit_coupling_eV": 2.1, "spin_orbit_coupling_included": true, "bare_ionisation_energy_eV": 4.44, "bare_electron_affinity_eV": 2.03}, "film": {"formula": "SiC", "space_group": "F-43m", "lattice_lengths_A": [4.35, 4.35, 4.35], "face": "(100)", "cells_in_the_ending": 2, "outer_planes_before_relaxing": "Si, C₂ at 1.1 Å, Si₂ at 2.2 Å", "on_the_relaxed_bare_face": "each element's outermost atom lies at a depth of 0.0 Å for Si and 1.4 Å for C", "note": "The lattice lengths are the unstrained crystal's, and the bare levels the strained film's.", "hse06_gap_eV": 2.22, "r2scan_rvv10_gap_without_spin_orbit_coupling_eV": 1.68, "spin_orbit_coupling_included": false, "bare_ionisation_energy_eV": 6.32, "bare_electron_affinity_eV": 4.1}, "fit": "10 cells of SiC(100) on 4 of Ba₂OTe(001), with [02-1] along [100], in 101.7 Å² and 244 atoms; the film is strained by +3.7% and +3.7% in the plane and −2.7% along its normal", "values": {"valence_offset_eV": 0.4, "conduction_offset_eV": 0.21, "work_of_separation_J_per_m2": 1.05, "shortest_distance_across_A": 2.55, "interface_dipole_eV": 2.28, "alignment": "staggered (type II), with the lower conduction edge in Ba₂OTe and the higher valence edge in SiC"}, "standard_errors": {}, "definitions": {"valence_offset_eV": "The film's valence edge less the substrate's.", "conduction_offset_eV": "The film's conduction edge less the substrate's.", "work_of_separation_J_per_m2": "The energy to part the interface into two relaxed slabs, with the film still strained.", "shortest_distance_across_A": "The shortest distance between an atom of the substrate and one of the film.", "interface_dipole_eV": "How far joining raises the film's levels against the substrate's, from where a common vacuum level puts them."}, "search": ["the learned potential PET-MAD, with D3's dispersion, relaxed 32 placings of 2 pairs of endings, and has a work of separation of 1.04 J/m² for this one", "Ba₂OTe ends, before relaxing and in one cell of its face, in Ba, Te at 0.4 Å, O at 2.4 Å", "SiC(100) is made neutral by a partly filled outer plane, and ends, before relaxing and in 2 cells of its face, in Si, C₂ at 1.1 Å, Si₂ at 2.2 Å"], "other_endings": ["in the same DFT with SiC ending in C, Si₂ at 1.1 Å, C₂ at 2.2 Å, which ranks 0.19 J/m² behind: valence offset −0.53 eV, conduction offset −0.72 eV, dipole +3.53 eV and work of separation 1.10 J/m², with a bare ionisation energy of 8.50 eV for SiC and C–Te nearest across (its joined cell's furthest atom, of Te, moved 2.34 Å; less sure, for states deep in a bare slab's gap and a rearranged joined cell)"], "bonding": "shortest distance across 2.55 Å (Si–Te, the film's atom first); contacts within 1.17 times their covalent radii and 0.7 Å of both atoms' shortest: Si–Te 3.9 per nm² at 2.55–2.90 Å, C–Ba 8.9 per nm² at 2.93–3.37 Å, Si–Ba 5.9 per nm² at 3.06–3.74 Å", "structure": {"cell_A": [[10.083, 0.0, 0.0], [0.0, 10.083, 0.0], [0.0, 0.0, 51.2]], "symbols": "Ba Te O Ba Ba O Te Ba Ba Te O Ba Ba O Te Ba Ba Te O Ba Ba O Te Ba Ba Te O Ba Ba O Te Ba Ba Te O Ba Ba O Te Ba Ba Te O Ba Ba O Te Ba Ba Te O Ba Ba O Te Ba Ba Te O Ba Ba O Te Ba Si C C Si Si C C Si Si C C Si Si C C Si Si C C Si Si C C Si Si C C Si Si C C Si Si C C Si Si C C Si Si C C Si Si C C Si Si C C Si Si C C Si Si C C Si Si C C Si Si C C Si Si C C Si Si C C Si Si C C Si Si C C Si Si C C Si Si C C Si Si C C Si Si C C Si Si C C Si Si C C Si Si C C Si Si C C Si Si C C Si Si C C Si Si C C Si Si C C Si Si C C Si Si C C Si Si C C Si Si C C Si Si C C Si Si C C Si Si C C Si Si C C Si Si C C Si Si C C Si Si C C Si Si C C Si", "substrate_atoms": 64, "positions_from_the_learned_potential_A": [[0.0, 2.52, 6.76], [2.52, 0.0, 7.08], [0.0, 2.53, 9.14], [10.08, 10.08, 10.05], [2.51, 2.52, 10.04], [2.52, 0.0, 10.92], [0.0, 2.52, 13.01], [2.52, 0.0, 13.36], [0.0, 2.52, 16.68], [2.52, 0.0, 17.03], [0.0, 2.52, 19.12], [0.08, 10.07, 19.89], [2.51, 2.52, 19.84], [2.64, 0.1, 20.87], [0.06, 2.8, 22.98], [2.5, 0.15, 23.32], [0.0, 7.57, 6.76], [2.52, 5.04, 7.08], [0.0, 7.57, 9.14], [10.08, 5.04, 10.05], [2.51, 7.56, 10.04], [2.52, 5.04, 10.92], [0.0, 7.56, 13.01], [2.52, 5.04, 13.36], [0.0, 7.56, 16.68], [2.52, 5.04, 17.03], [0.0, 7.56, 19.12], [0.05, 5.05, 20.05], [2.57, 7.53, 20.01], [2.71, 4.91, 20.93], [0.33, 7.53, 22.63], [2.94, 4.54, 23.38], [5.05, 2.52, 6.76], [7.56, 0.0, 7.08], [5.05, 2.53, 9.14], [5.04, 10.08, 10.05], [7.56, 2.52, 10.04], [7.56, 0.0, 10.92], [5.04, 2.52, 13.01], [7.56, 0.0, 13.36], [5.04, 2.52, 16.68], [7.56, 0.0, 17.03], [5.04, 2.52, 19.12], [5.14, 0.01, 19.95], [7.64, 2.55, 19.98], [7.7, 10.06, 20.87], [5.56, 2.22, 22.83], [8.01, 0.01, 23.34], [5.05, 7.57, 6.76], [7.56, 5.04, 7.08], [5.05, 7.57, 9.14], [5.04, 5.04, 10.05], [7.56, 7.56, 10.04], [7.56, 5.04, 10.92], [5.04, 7.56, 13.01], [7.56, 5.04, 13.36], [5.04, 7.56, 16.68], [7.56, 5.04, 17.03], [5.04, 7.56, 19.12], [5.14, 5.05, 19.9], [7.61, 7.56, 19.95], [7.59, 5.09, 20.85], [4.84, 7.6, 22.94], [7.47, 5.14, 23.44], [5.22, 4.25, 44.44], [5.54, 5.13, 42.83], [2.93, 7.38, 42.83], [7.26, 5.25, 41.92], [4.23, 6.25, 41.92], [3.65, 4.77, 40.84], [4.82, 7.74, 40.84], [5.24, 4.24, 39.81], [6.25, 7.26, 39.74], [5.74, 5.74, 38.72], [2.73, 6.77, 38.72], [7.26, 5.24, 37.66], [4.23, 6.25, 37.66], [3.73, 4.74, 36.6], [4.74, 7.76, 36.6], [5.24, 4.24, 35.54], [6.25, 7.26, 35.54], [5.75, 5.75, 34.48], [2.72, 6.76, 34.48], [7.26, 5.24, 33.43], [4.23, 6.25, 33.43], [3.73, 4.74, 32.37], [4.74, 7.76, 32.37], [5.24, 4.24, 31.31], [6.25, 7.26, 31.31], [5.76, 5.75, 30.23], [2.75, 6.75, 30.29], [7.29, 5.2, 29.17], [4.24, 6.28, 29.19], [3.74, 4.78, 28.15], [4.69, 7.83, 28.1], [5.21, 4.26, 27.03], [6.22, 7.31, 27.04], [5.68, 5.77, 25.99], [2.72, 6.81, 25.94], [4.42, 6.73, 25.26], [7.24, 0.22, 44.44], [7.56, 1.1, 42.83], [4.95, 3.35, 42.83], [9.28, 1.21, 41.92], [6.25, 2.22, 41.92], [5.66, 0.74, 40.84], [6.84, 3.7, 40.84], [7.26, 0.2, 39.81], [8.27, 3.23, 39.74], [7.76, 1.7, 38.72], [4.74, 2.74, 38.72], [9.28, 1.21, 37.66], [6.25, 2.22, 37.66], [5.75, 0.71, 36.6], [6.76, 3.73, 36.6], [7.26, 0.2, 35.54], [8.27, 3.23, 35.54], [7.76, 1.71, 34.48], [4.74, 2.72, 34.48], [9.28, 1.21, 33.43], [6.25, 2.22, 33.43], [5.75, 0.71, 32.37], [6.76, 3.73, 32.37], [7.26, 0.2, 31.31], [8.27, 3.23, 31.31], [7.71, 1.74, 30.23], [4.75, 2.74, 30.26], [9.27, 1.19, 29.2], [6.22, 2.21, 29.14], [5.72, 0.68, 28.05], [6.75, 3.73, 28.08], [7.3, 0.19, 26.98], [8.28, 3.19, 26.98], [7.74, 1.7, 25.91], [4.69, 2.79, 26.09], [6.13, 2.17, 25.37], [1.19, 2.23, 44.44], [1.51, 3.11, 42.83], [8.98, 5.36, 42.83], [3.23, 3.23, 41.92], [0.2, 4.24, 41.92], [9.7, 2.75, 40.84], [0.79, 5.72, 40.84], [1.21, 2.22, 39.81], [2.22, 5.24, 39.74], [1.71, 3.72, 38.72], [8.78, 4.75, 38.72], [3.23, 3.23, 37.66], [0.2, 4.24, 37.66], [9.78, 2.72, 36.6], [0.71, 5.75, 36.6], [1.21, 2.22, 35.54], [2.22, 5.24, 35.54], [1.71, 3.73, 34.48], [8.77, 4.74, 34.48], [3.23, 3.23, 33.43], [0.2, 4.24, 33.43], [9.78, 2.72, 32.37], [0.71, 5.75, 32.37], [1.21, 2.22, 31.31], [2.22, 5.24, 31.31], [1.75, 3.73, 30.29], [8.79, 4.71, 30.24], [3.24, 3.3, 29.25], [0.23, 4.17, 29.19], [9.8, 2.63, 28.07], [0.75, 5.72, 28.19], [1.33, 2.18, 27.1], [2.25, 5.18, 27.1], [1.67, 3.72, 26.15], [8.87, 4.71, 26.1], [0.31, 4.47, 25.23], [3.21, 8.28, 44.44], [3.52, 9.16, 42.83], [0.91, 1.33, 42.83], [5.24, 9.28, 41.92], [2.22, 0.2, 41.92], [1.63, 8.8, 40.84], [2.81, 1.69, 40.84], [3.23, 8.27, 39.81], [4.24, 1.21, 39.74], [3.73, 9.77, 38.72], [0.71, 0.72, 38.72], [5.24, 9.28, 37.66], [2.22, 0.2, 37.66], [1.71, 8.77, 36.6], [2.72, 1.71, 36.6], [3.23, 8.27, 35.54], [4.23, 1.21, 35.54], [3.73, 9.78, 34.48], [0.71, 0.71, 34.48], [5.24, 9.28, 33.43], [2.22, 0.2, 33.43], [1.71, 8.77, 32.37], [2.72, 1.71, 32.37], [3.23, 8.27, 31.31], [4.23, 1.21, 31.31], [3.75, 9.77, 30.26], [0.68, 0.71, 30.28], [5.23, 9.31, 29.17], [2.21, 0.2, 29.27], [1.66, 8.69, 28.27], [2.77, 1.78, 28.31], [3.09, 8.34, 27.14], [4.12, 1.31, 27.08], [2.86, 10.06, 26.31], [1.54, 0.43, 26.27], [1.02, 6.79, 25.07], [9.26, 6.27, 44.44], [9.57, 7.15, 42.83], [6.96, 9.4, 42.83], [1.21, 7.26, 41.92], [8.27, 8.27, 41.92], [7.68, 6.79, 40.84], [8.86, 9.75, 40.84], [9.28, 6.25, 39.81], [0.2, 9.28, 39.74], [9.78, 7.75, 38.72], [6.76, 8.79, 38.72], [1.21, 7.26, 37.66], [8.27, 8.27, 37.66], [7.76, 6.76, 36.6], [8.77, 9.78, 36.6], [9.28, 6.25, 35.54], [0.2, 9.28, 35.54], [9.78, 7.76, 34.48], [6.76, 8.77, 34.48], [1.21, 7.26, 33.43], [8.27, 8.27, 33.43], [7.76, 6.76, 32.37], [8.77, 9.78, 32.37], [9.28, 6.25, 31.31], [0.2, 9.28, 31.31], [9.77, 7.77, 30.27], [6.76, 8.77, 30.23], [1.21, 7.22, 29.27], [8.28, 8.27, 29.18], [7.73, 6.74, 28.15], [8.82, 9.79, 28.05], [9.29, 6.17, 27.18], [0.31, 9.22, 27.1], [9.85, 7.72, 26.08], [6.9, 8.74, 26.04], [8.13, 7.72, 25.2]], "relaxed_positions_A": [[0.0, 2.52, 6.76], [2.52, 0.0, 7.08], [0.0, 2.53, 9.14], [10.08, 10.08, 10.05], [2.51, 2.52, 10.04], [2.52, 0.0, 10.92], [0.0, 2.52, 13.01], [2.52, 0.0, 13.36], [0.0, 2.52, 16.68], [2.52, 0.0, 17.03], [0.0, 2.52, 19.12], [0.14, 10.07, 19.95], [2.54, 2.54, 19.93], [2.67, 0.08, 20.91], [0.04, 2.8, 22.97], [2.66, 0.14, 23.37], [0.0, 7.57, 6.76], [2.52, 5.04, 7.08], [0.0, 7.57, 9.14], [10.08, 5.04, 10.05], [2.51, 7.56, 10.04], [2.52, 5.04, 10.92], [0.0, 7.56, 13.01], [2.52, 5.04, 13.36], [0.0, 7.56, 16.68], [2.52, 5.04, 17.03], [0.0, 7.56, 19.12], [0.08, 5.04, 20.12], [2.6, 7.47, 20.02], [2.72, 4.89, 20.94], [0.42, 7.63, 22.69], [2.93, 4.46, 23.58], [5.05, 2.52, 6.76], [7.56, 0.0, 7.08], [5.05, 2.53, 9.14], [5.04, 10.08, 10.05], [7.56, 2.52, 10.04], [7.56, 0.0, 10.92], [5.04, 2.52, 13.01], [7.56, 0.0, 13.36], [5.04, 2.52, 16.68], [7.56, 0.0, 17.03], [5.04, 2.52, 19.12], [5.13, 0.0, 19.97], [7.66, 2.52, 20.0], [7.77, 10.05, 20.9], [5.45, 2.26, 22.76], [7.96, 0.06, 23.42], [5.05, 7.57, 6.76], [7.56, 5.04, 7.08], [5.05, 7.57, 9.14], [5.04, 5.04, 10.05], [7.56, 7.56, 10.04], [7.56, 5.04, 10.92], [5.04, 7.56, 13.01], [7.56, 5.04, 13.36], [5.04, 7.56, 16.68], [7.56, 5.04, 17.03], [5.04, 7.56, 19.12], [5.14, 5.02, 19.97], [7.62, 7.56, 20.0], [7.63, 5.1, 20.87], [4.81, 7.5, 22.87], [7.41, 5.12, 23.46], [5.05, 4.27, 44.52], [5.37, 5.15, 42.91], [2.76, 7.4, 42.91], [7.09, 5.26, 42.0], [4.06, 6.27, 42.0], [3.47, 4.79, 40.92], [4.65, 7.76, 40.92], [5.07, 4.26, 39.89], [6.08, 7.28, 39.82], [5.57, 5.75, 38.8], [2.55, 6.79, 38.8], [7.09, 5.26, 37.74], [4.06, 6.27, 37.74], [3.56, 4.76, 36.68], [4.57, 7.78, 36.68], [5.07, 4.25, 35.62], [6.08, 7.28, 35.62], [5.57, 5.77, 34.56], [2.55, 6.77, 34.56], [7.09, 5.26, 33.51], [4.06, 6.27, 33.51], [3.56, 4.76, 32.45], [4.57, 7.78, 32.45], [5.07, 4.25, 31.39], [6.08, 7.28, 31.39], [5.57, 5.77, 30.32], [2.56, 6.77, 30.35], [7.08, 5.24, 29.27], [4.06, 6.29, 29.26], [3.57, 4.78, 28.22], [4.52, 7.83, 28.17], [5.06, 4.29, 27.09], [6.07, 7.28, 27.14], [5.52, 5.81, 26.07], [2.54, 6.83, 25.93], [4.31, 6.81, 25.29], [7.07, 0.23, 44.52], [7.39, 1.11, 42.91], [4.78, 3.36, 42.91], [9.11, 1.23, 42.0], [6.08, 2.24, 42.0], [5.49, 0.75, 40.92], [6.67, 3.72, 40.92], [7.09, 0.22, 39.89], [8.1, 3.25, 39.82], [7.59, 1.72, 38.8], [4.57, 2.76, 38.8], [9.1, 1.23, 37.74], [6.08, 2.24, 37.74], [5.57, 0.72, 36.68], [6.58, 3.75, 36.68], [7.09, 0.22, 35.62], [8.1, 3.25, 35.62], [7.59, 1.73, 34.56], [4.57, 2.74, 34.56], [9.1, 1.23, 33.51], [6.08, 2.24, 33.51], [5.57, 0.72, 32.45], [6.58, 3.75, 32.45], [7.09, 0.22, 31.39], [8.1, 3.25, 31.39], [7.59, 1.73, 30.3], [4.59, 2.75, 30.33], [9.11, 1.22, 29.23], [6.07, 2.24, 29.21], [5.53, 0.71, 28.13], [6.59, 3.77, 28.16], [7.08, 0.19, 27.06], [8.09, 3.23, 27.04], [7.54, 1.71, 25.97], [4.5, 2.81, 26.06], [5.97, 2.23, 25.33], [1.02, 2.25, 44.52], [1.34, 3.13, 42.91], [8.81, 5.38, 42.91], [3.06, 3.25, 42.0], [0.03, 4.26, 42.0], [9.52, 2.77, 40.92], [0.62, 5.74, 40.92], [1.04, 2.24, 39.89], [2.05, 5.26, 39.82], [1.54, 3.74, 38.8], [8.6, 4.77, 38.8], [3.05, 3.25, 37.74], [0.03, 4.25, 37.74], [9.61, 2.74, 36.68], [0.53, 5.77, 36.68], [1.04, 2.24, 35.62], [2.05, 5.26, 35.62], [1.54, 3.75, 34.56], [8.6, 4.76, 34.56], [3.05, 3.25, 33.51], [0.03, 4.25, 33.51], [9.61, 2.74, 32.45], [0.53, 5.77, 32.45], [1.04, 2.24, 31.39], [2.05, 5.26, 31.39], [1.53, 3.76, 30.34], [8.61, 4.74, 30.32], [3.07, 3.29, 29.32], [0.04, 4.21, 29.23], [9.62, 2.67, 28.12], [0.56, 5.77, 28.22], [1.16, 2.28, 27.1], [2.08, 5.2, 27.15], [1.57, 3.78, 26.11], [8.64, 4.73, 26.09], [0.15, 4.5, 25.31], [3.04, 8.3, 44.52], [3.35, 9.18, 42.91], [0.74, 1.35, 42.91], [5.07, 9.3, 42.0], [2.04, 0.22, 42.0], [1.46, 8.82, 40.92], [2.64, 1.71, 40.92], [3.05, 8.29, 39.89], [4.06, 1.23, 39.82], [3.55, 9.79, 38.8], [0.54, 0.74, 38.8], [5.07, 9.3, 37.74], [2.05, 0.22, 37.74], [1.54, 8.79, 36.68], [2.55, 1.73, 36.68], [3.05, 8.29, 35.62], [4.06, 1.23, 35.62], [3.56, 9.8, 34.56], [0.53, 0.72, 34.56], [5.07, 9.3, 33.51], [2.05, 0.22, 33.51], [1.54, 8.79, 32.45], [2.55, 1.73, 32.45], [3.05, 8.29, 31.39], [4.06, 1.23, 31.39], [3.56, 9.8, 30.34], [0.52, 0.73, 30.33], [5.06, 9.32, 29.24], [2.05, 0.24, 29.31], [1.51, 8.71, 28.33], [2.56, 1.82, 28.32], [2.93, 8.34, 27.16], [3.96, 1.36, 27.13], [2.7, 10.11, 26.39], [1.37, 0.45, 26.38], [0.83, 6.86, 25.08], [9.09, 6.28, 44.52], [9.4, 7.16, 42.91], [6.79, 9.41, 42.91], [1.04, 7.28, 42.0], [8.09, 8.29, 42.0], [7.51, 6.8, 40.92], [8.69, 9.77, 40.92], [9.1, 6.27, 39.89], [0.03, 9.3, 39.82], [9.6, 7.77, 38.8], [6.59, 8.81, 38.8], [1.04, 7.28, 37.74], [8.1, 8.29, 37.74], [7.59, 6.77, 36.68], [8.6, 9.8, 36.68], [9.1, 6.27, 35.62], [0.03, 9.3, 35.62], [9.61, 7.78, 34.56], [6.58, 8.79, 34.56], [1.04, 7.28, 33.51], [8.1, 8.29, 33.51], [7.59, 6.77, 32.45], [8.6, 9.8, 32.45], [9.1, 6.27, 31.39], [0.03, 9.3, 31.39], [9.59, 7.78, 30.34], [6.58, 8.8, 30.3], [1.02, 7.23, 29.34], [8.1, 8.28, 29.24], [7.57, 6.75, 28.23], [8.64, 9.81, 28.13], [9.07, 6.18, 27.2], [0.1, 9.22, 27.14], [9.61, 7.73, 26.11], [6.68, 8.72, 26.11], [7.91, 7.69, 25.25]], "largest_force_eV_per_A": 0.076}, "notes_on_the_results": {"warnings": ["Alone, the slab of SiC has states deep in its gap, as a face that isn't fully reconstructed does. Its bare levels, the dipole and the work may therefore be far from a real surface's, and so may the line-up where the crystals hardly bond.", "The joined cell has rearranged, moving an atom of Si in SiC by 3.6 Å, and another search could end elsewhere.", "Alone, the slab of SiC has rearranged, moving an atom of Si by 3.7 Å, much as in the joined cell. Its bare levels are that slab's, and the work is measured against it."]}, "run_times": ["structure search with the learned potential PET-MAD and D3 (244 atoms): 844 s on 16 vCPUs (AMD EPYC).", "r²SCAN+rVV10 potentials and edges of a bulk crystal in our DFT code, 2 runs (2 to 8 atoms): 6 s each on 16 vCPUs (AMD EPYC, Intel Xeon).", "HSE06 band edges of a bulk crystal in our DFT code, 2 runs (2 to 8 atoms): 8 s each on 16 vCPUs (AMD EPYC, Intel Xeon).", "r²SCAN+rVV10 relaxation of a slab in our DFT code, 5 runs (64 to 244 atoms): 44 to 843 s each on 16 vCPUs (AMD EPYC, Intel Xeon).", "r²SCAN+rVV10 single point of a slab in our DFT code, 5 runs (64 to 244 atoms): 19 to 216 s each on 16 vCPUs (AMD EPYC, Intel Xeon)."]}